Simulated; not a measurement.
{"formula": "Zn(AsF6)F", "space_group": "Imma", "property": "elastic stiffness", "method": {"name": "r²SCAN, from the stresses under strains of about 1% with the atoms relaxed, at 0 K", "program": "dft", "known_error": "In our tests of r²SCAN on semiconductors and insulators without moments, the bulk modulus was typically 6% from the measured one (167 crystals), and the shear modulus 4%, mostly too high (57)."}, "notes": ["The constants are the independent ones, in Voigt's notation, with x along a and y in the plane of a and b.", "The first three moduli are a polycrystal's, as Hill's means of Reuss's and Voigt's bounds, and they give the sound speeds and the Debye temperature. The hydrostatic bulk modulus is a single crystal's, in the limit of zero pressure. The minimum conductivity is Cahill's estimate of what vibrations alone would carry in the same solid fully disordered, at high temperature, and isn't the crystal's.", "An elastically stable crystal can still have unstable vibrations.", "The remaining notes are on the crystal's structure and ground state.", "The gap of a halide in r²SCAN is typically 25 to 35% too narrow, by our tests."], "caution": "Some of these results are doubtful; see the notes after them.", "structure": {"cell": {"a": 7.064, "b": 10.792, "c": 6.656}, "sites": [["Zn", "4c", 0.25, 0.25, 0.25], ["As", "4a", 0, 0, 0], ["F", "4e", 0, 0.25, 0.3457], ["F", "8h", 0, 0.0249, 0.7475], ["F", "16j", 0.1768, 0.1141, 0.0288]], "relaxed_in": "r²SCAN", "starting_structure": "a guess, made by putting other elements into another crystal's structure, and relaxing or resizing it with learned potentials"}, "values": {"bulk_modulus_GPa": 18.4, "shear_modulus_GPa": 13.9, "young_modulus_GPa": 33.3, "poisson_ratio": 0.2, "elastically_stable": true, "elastic_constants_GPa": {"C11": 88.6, "C12": 20.0, "C13": 9.9, "C22": 63.8, "C23": 14.3, "C33": 9.5, "C44": 17.8, "C55": 13.3, "C66": 20.3}, "density_g_per_cm3": 3.58, "hydrostatic_bulk_modulus_GPa": 9.0, "bulk_modulus_bounds_GPa": [9.0, 27.8], "shear_modulus_bounds_GPa": [9.7, 18.1], "universal_anisotropy_index": 6.5, "bulk_over_shear_modulus": 1.32, "young_moduli_along_x_y_z_GPa": [77.7, 41.9, 5.9], "linear_compressibilities_along_x_y_z_per_TPa": [0.24, -12.0, 123], "longitudinal_sound_speed_km_per_s": 3.21, "transverse_sound_speed_km_per_s": 1.97, "mean_sound_speed_km_per_s": 2.18, "debye_temperature_K": 268, "minimum_lattice_thermal_conductivity_W_per_m_K": 0.68}, "ground_state": {"method": "r²SCAN", "program": "dft", "energy_above_hull_meV_per_atom": 1, "magnetic_order": "none"}, "notes_on_the_results": {"notes": ["The crystal is so anisotropic that its polycrystal's moduli are only a rough guide."]}, "run_times": {"this_property": ["r²SCAN relaxation in a fixed cell for the elastic constants, 7 runs (18 atoms, 72 k-points): from 6 s (2 steps) to 13 s (6 steps) on 16 vCPUs (AMD EPYC), summing to 76 s."]}}